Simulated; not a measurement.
{"material": "Pnma BaCu₂S₂(100) on I4₁/amd Mg₂NF(100)", "family": "junctions of semiconductors and insulators", "design": {"substrate": "Mg2NF", "film": "BaCu2S2", "fit": 1}, "method": "One abrupt interface between two stoichiometric slabs in vacuum, at 0 K, with the film strained to the substrate. Indices are on the axes of each space group's standard setting. Each crystal was relaxed beforehand in r²SCAN+rVV10 in VASP. The learned potential PET-MAD ranked its faces and endings, and with D3 chose the arrangement, and but for magnetic metals and some other magnets set the film's thinning and inner displacements and each slab's far face, which DFT holds as they are. r²SCAN+rVV10 in our DFT code (PAW, 480 eV, dipole correction) relaxed up to 6 Å on each side of the interface, and the same atoms of each slab alone, for up to three pairs of endings. The values are those of the pair with the highest work of separation less the cost of its two cuts, which is the potential's less what the bare slabs gain in DFT. Band edges are those of the unstrained bulk crystals in HSE06, plus any spin–orbit shift from r²SCAN in VASP, lined up by the atoms' potentials in each slab's middle, and followed to the interface along any field there.", "check_against_measurements": {"summary": "The valence offsets were compared with published measurements on 103 pairs, whatever face was measured, and the conduction offsets on 40, many of them derived from measured gaps. They were 0.91 and 0.93 eV off (root mean square). Half of the valence offsets were within 0.38 eV, but 19 missed by over 1 eV, and the worst by 3.9 eV. Sorted afterwards, those with a face that is said to be made neutral by a partly filled plane, or with a warning of a field, did no better than predicting no change, and those with a gap of over 6 eV were about 1.2 eV off. The work and the dipole are unchecked. About a fifth of the library was added after this comparison: most of its magnets, ordered alloys and semimetals, every crystal of over 24 atoms, and those with Pr, Nd or a noble gas.", "properties": {"valence offset": {"bar": "missed, with a mean error in a change of 0.92 eV, against a bar of 0.35 and 1.76 for predicting no change", "least_change_taken_as_resolved": "0.95 eV"}, "conduction offset": {"bar": "missed, with a mean error in a change of 0.70 eV, against a bar of 0.35 and 1.42 for predicting no change", "least_change_taken_as_resolved": "0.95 eV"}}}, "known_limit": "Our DFT code often warns that a k-mesh, which is shifted off Γ, lacks the crystal's symmetry. For 107 bulk crystals with that warning, the HSE06 gaps were within 0.1 eV of VASP's. Its effect on the slabs is untested.", "warnings": ["Nothing tests how far the two crystals would react in time, or whether this interface could be grown. Other faces, endings or oxygen contents can give very different values."], "substrate": {"formula": "Mg2NF", "space_group": "I4_1/amd", "lattice_lengths_A": [4.156, 4.156, 9.986], "face": "(100)", "cells_in_the_ending": 1, "outer_planes_before_relaxing": "Mg₄N₂F₂, Mg₄N₂F₂ at 2.1 Å", "on_the_relaxed_bare_face": "each element's outermost atom lies at a depth of 0.0 Å for F, 0.1 Å for Mg and 0.1 Å for N", "hse06_gap_eV": 3.67, "r2scan_rvv10_gap_without_spin_orbit_coupling_eV": 2.93, "spin_orbit_coupling_included": false, "bare_ionisation_energy_eV": 4.98, "bare_electron_affinity_eV": 1.3}, "film": {"formula": "BaCu2S2", "space_group": "Pnma", "lattice_lengths_A": [9.189, 4.003, 10.32], "face": "(100)", "cells_in_the_ending": 1, "outer_planes_before_relaxing": "Cu₂, S at 0.6 Å, S at 0.9 Å, Cu₂ at 1.4 Å", "on_the_relaxed_bare_face": "each element's outermost atom lies at a depth of 0.0 Å for Cu, 0.3 Å for S and 2.9 Å for Ba", "note": "The lattice lengths are the unstrained crystal's, and the bare levels the strained film's.", "hse06_gap_eV": 2.03, "r2scan_rvv10_gap_without_spin_orbit_coupling_eV": 1.29, "spin_orbit_coupling_included": true, "bare_ionisation_energy_eV": 5.31, "bare_electron_affinity_eV": 3.28}, "fit": "1 cell of BaCu₂S₂(100) on 1 of Mg₂NF(100), with [010] along [010], in 41.5 Å² and 122 atoms; the film is strained by +3.8% and −3.2% in the plane and +0.0% along its normal", "values": {"valence_offset_eV": 1.04, "conduction_offset_eV": -0.6, "work_of_separation_J_per_m2": 1.51, "shortest_distance_across_A": 1.95, "interface_dipole_eV": 1.37, "alignment": "straddling (type I), with the lower conduction edge in BaCu₂S₂ and the higher valence edge in BaCu₂S₂"}, "standard_errors": {}, "definitions": {"valence_offset_eV": "The film's valence edge less the substrate's.", "conduction_offset_eV": "The film's conduction edge less the substrate's.", "work_of_separation_J_per_m2": "The energy to part the interface into two relaxed slabs, with the film still strained.", "shortest_distance_across_A": "The shortest distance between an atom of the substrate and one of the film.", "interface_dipole_eV": "How far joining raises the film's levels against the substrate's, from where a common vacuum level puts them."}, "search": ["the learned potential PET-MAD, with D3's dispersion, relaxed 30 placings of 3 pairs of endings, and has a work of separation of 1.69 J/m² for this one", "Mg₂NF ends, before relaxing and in one cell of its face, in Mg₄N₂F₂, Mg₄N₂F₂ at 2.1 Å", "BaCu₂S₂ ends, before relaxing and in one cell of its face, in Cu₂, S at 0.6 Å, S at 0.9 Å, Cu₂ at 1.4 Å"], "other_endings": ["in the same DFT with BaCu₂S₂ ending in Ba, S at 0.8 Å, Cu₂ at 1.6 Å, S at 2.0 Å (the cut goes through a plane of Ba₂, and leaves it partly filled, with Ba), which ranks 0.51 J/m² behind: valence offset +2.14 eV, conduction offset +0.50 eV, dipole +0.12 eV and work of separation 1.06 J/m², with a bare ionisation energy of 2.96 eV for BaCu₂S₂ and Cu–N nearest across (its joined cell's furthest atom, of Cu, moved 1.56 Å; less sure, for a rearranged joined cell and the start of a reaction or of mixing)", "in the same DFT with BaCu₂S₂ ending in S, Ba₂ at 0.9 Å, S at 1.7 Å, Cu₂ at 2.5 Å, which ranks 0.84 J/m² behind: valence offset +0.98 eV, conduction offset −0.66 eV, dipole −0.11 eV and work of separation 0.69 J/m², with a bare ionisation energy of 3.88 eV for BaCu₂S₂ and S–Mg nearest across (its joined cell's furthest atom, of F, moved 0.53 Å)"], "bonding": "shortest distance across 1.95 Å (Cu–N, the film's atom first); contacts within 1.17 times their covalent radii and 0.7 Å of both atoms' shortest: Cu–N 4.8 per nm² at 1.95–2.03 Å, S–Mg 4.8 per nm² at 2.46–2.60 Å, Cu–Mg 4.8 per nm² at 2.72–3.05 Å", "structure": {"cell_A": [[4.156, 0.0, 0.0], [0.0, 9.986, 0.0], [0.0, 0.0, 53.76]], "symbols": "Mg Mg Mg Mg N N F F Mg Mg Mg Mg N N F F Mg Mg Mg Mg N N F F Mg Mg Mg Mg N N F F Mg Mg Mg Mg N N F F Mg Mg Mg Mg N N F F Mg Mg Mg Mg N N F F Mg Mg Mg Mg N N F F Mg Mg Mg Mg N N F F S Ba Ba S Cu Cu S S Cu Cu S Ba Ba S Cu Cu S S Cu Cu S Ba Ba S Cu Cu S S Cu Cu S Ba Ba S Cu Cu S S Cu Cu S Ba Ba S Cu Cu S S Cu Cu", "substrate_atoms": 72, "positions_from_the_learned_potential_A": [[4.15, 2.89, 6.63], [2.07, 4.6, 6.63], [2.08, 0.44, 6.74], [4.15, 7.04, 6.74], [2.07, 2.48, 6.72], [4.15, 5.0, 6.72], [4.15, 9.86, 6.57], [2.08, 7.62, 6.57], [2.08, 7.86, 8.75], [4.15, 9.61, 8.75], [4.15, 5.32, 8.8], [2.08, 2.17, 8.8], [4.15, 7.48, 8.77], [2.08, 0.01, 8.77], [2.08, 4.97, 8.82], [4.15, 2.52, 8.82], [4.16, 2.86, 10.88], [2.08, 4.62, 10.88], [2.08, 0.37, 10.87], [4.15, 7.12, 10.87], [2.08, 2.49, 10.89], [4.15, 4.99, 10.89], [4.16, 9.97, 10.86], [2.08, 7.51, 10.86], [2.08, 7.86, 12.95], [0.0, 9.62, 12.95], [4.16, 5.36, 12.95], [2.08, 2.13, 12.95], [4.16, 7.49, 12.95], [2.08, 9.99, 12.95], [2.08, 4.99, 12.95], [4.16, 2.5, 12.95], [4.16, 2.87, 15.03], [2.08, 4.62, 15.03], [2.08, 0.37, 15.03], [0.0, 7.12, 15.03], [2.08, 2.5, 15.03], [4.16, 4.99, 15.03], [4.16, 9.99, 15.03], [2.08, 7.49, 15.03], [2.08, 7.86, 17.11], [0.0, 9.62, 17.11], [4.16, 5.36, 17.11], [2.08, 2.13, 17.11], [4.16, 7.49, 17.11], [2.08, 9.99, 17.11], [2.08, 4.99, 17.11], [4.16, 2.5, 17.11], [0.0, 2.86, 19.17], [2.08, 4.62, 19.17], [2.08, 0.35, 19.2], [4.15, 7.14, 19.19], [2.08, 2.49, 19.18], [0.0, 5.0, 19.18], [4.16, 9.98, 19.21], [2.08, 7.52, 19.2], [2.08, 7.87, 21.3], [4.15, 9.64, 21.36], [0.01, 5.35, 21.23], [2.08, 2.14, 21.24], [4.15, 7.49, 21.28], [2.07, 0.02, 21.32], [2.09, 5.0, 21.26], [0.0, 2.53, 21.26], [0.01, 2.84, 23.3], [2.1, 4.7, 23.32], [2.07, 0.5, 23.43], [4.15, 7.03, 23.33], [2.09, 2.56, 23.29], [0.01, 4.95, 23.33], [4.14, 0.23, 23.36], [2.07, 7.24, 23.28], [3.97, 9.1, 47.19], [1.89, 7.15, 46.42], [3.98, 1.91, 46.14], [1.91, 4.14, 45.55], [3.95, 9.12, 44.87], [3.98, 4.88, 44.62], [1.9, 0.39, 44.22], [3.99, 7.05, 43.81], [1.91, 2.63, 43.56], [1.89, 8.24, 43.26], [3.99, 3.31, 42.67], [1.9, 5.43, 41.84], [3.98, 0.43, 41.72], [1.9, 8.3, 40.89], [3.98, 3.25, 40.26], [3.98, 7.55, 39.98], [1.91, 2.09, 39.72], [3.98, 5.37, 39.25], [1.91, 9.9, 38.99], [1.9, 4.2, 38.7], [3.98, 9.15, 38.08], [1.9, 7.03, 37.26], [3.98, 2.03, 37.12], [1.9, 4.15, 36.29], [3.98, 9.2, 35.67], [3.98, 4.9, 35.39], [1.9, 0.37, 35.13], [3.98, 7.08, 34.66], [1.9, 2.55, 34.4], [1.91, 8.25, 34.12], [3.98, 3.31, 33.49], [1.9, 5.42, 32.66], [3.98, 0.43, 32.54], [1.9, 8.3, 31.7], [3.98, 3.25, 31.08], [3.98, 7.55, 30.8], [1.91, 2.09, 30.53], [3.98, 5.37, 30.07], [1.92, 9.93, 29.79], [1.81, 4.16, 29.46], [4.0, 9.21, 28.98], [1.93, 7.02, 28.21], [3.93, 2.12, 27.93], [1.83, 4.2, 26.95], [4.03, 9.36, 26.62], [0.27, 4.82, 25.32], [1.95, 0.49, 26.0], [4.06, 7.22, 25.78], [2.01, 2.82, 25.22], [1.97, 8.26, 25.49]], "relaxed_positions_A": [[4.15, 2.89, 6.63], [2.07, 4.6, 6.63], [2.08, 0.44, 6.74], [4.15, 7.04, 6.74], [2.07, 2.48, 6.72], [4.15, 5.0, 6.72], [4.15, 9.86, 6.57], [2.08, 7.62, 6.57], [2.08, 7.86, 8.75], [4.15, 9.61, 8.75], [4.15, 5.32, 8.8], [2.08, 2.17, 8.8], [4.15, 7.48, 8.77], [2.08, 0.01, 8.77], [2.08, 4.97, 8.82], [4.15, 2.52, 8.82], [4.16, 2.86, 10.88], [2.08, 4.62, 10.88], [2.08, 0.37, 10.87], [4.15, 7.12, 10.87], [2.08, 2.49, 10.89], [4.15, 4.99, 10.89], [4.16, 9.97, 10.86], [2.08, 7.51, 10.86], [2.08, 7.86, 12.95], [0.0, 9.62, 12.95], [4.16, 5.36, 12.95], [2.08, 2.13, 12.95], [4.16, 7.49, 12.95], [2.08, 9.99, 12.95], [2.08, 4.99, 12.95], [4.16, 2.5, 12.95], [4.16, 2.87, 15.03], [2.08, 4.62, 15.03], [2.08, 0.37, 15.03], [0.0, 7.12, 15.03], [2.08, 2.5, 15.03], [4.16, 4.99, 15.03], [4.16, 9.99, 15.03], [2.08, 7.49, 15.03], [2.08, 7.86, 17.11], [0.0, 9.62, 17.11], [4.16, 5.36, 17.11], [2.08, 2.13, 17.11], [4.16, 7.49, 17.11], [2.08, 9.99, 17.11], [2.08, 4.99, 17.11], [4.16, 2.5, 17.11], [0.0, 2.86, 19.18], [2.08, 4.63, 19.18], [2.08, 0.34, 19.21], [4.15, 7.15, 19.2], [2.08, 2.49, 19.19], [0.0, 5.0, 19.19], [4.15, 9.96, 19.21], [2.08, 7.53, 19.2], [2.07, 7.87, 21.31], [4.15, 9.64, 21.36], [0.01, 5.36, 21.24], [2.08, 2.13, 21.25], [4.15, 7.49, 21.29], [2.07, 0.02, 21.32], [2.09, 5.0, 21.27], [0.01, 2.51, 21.27], [0.01, 2.85, 23.33], [2.1, 4.7, 23.33], [2.07, 0.48, 23.44], [4.14, 7.05, 23.35], [2.09, 2.55, 23.3], [0.01, 4.97, 23.34], [4.15, 0.19, 23.36], [2.06, 7.33, 23.3], [3.96, 9.08, 47.26], [1.88, 7.13, 46.49], [3.97, 1.89, 46.21], [1.89, 4.12, 45.62], [3.94, 9.1, 44.94], [3.96, 4.87, 44.68], [1.89, 0.37, 44.28], [3.97, 7.03, 43.87], [1.89, 2.61, 43.62], [1.88, 8.22, 43.33], [3.97, 3.29, 42.73], [1.89, 5.41, 41.91], [3.97, 0.41, 41.79], [1.89, 8.28, 40.96], [3.97, 3.23, 40.33], [3.97, 7.53, 40.05], [1.89, 2.08, 39.78], [3.97, 5.35, 39.32], [1.89, 9.88, 39.05], [1.89, 4.18, 38.77], [3.97, 9.13, 38.15], [1.89, 7.01, 37.32], [3.97, 2.01, 37.19], [1.89, 4.13, 36.36], [3.97, 9.18, 35.74], [3.97, 4.89, 35.46], [1.89, 0.35, 35.19], [3.97, 7.07, 34.73], [1.89, 2.54, 34.46], [1.89, 8.23, 34.18], [3.97, 3.29, 33.56], [1.89, 5.41, 32.72], [3.97, 0.41, 32.6], [1.89, 8.28, 31.77], [3.97, 3.23, 31.14], [3.97, 7.53, 30.86], [1.89, 2.08, 30.6], [3.97, 5.35, 30.14], [1.9, 9.89, 29.87], [1.85, 4.16, 29.58], [3.99, 9.2, 29.04], [1.92, 6.98, 28.25], [3.94, 2.11, 27.98], [1.83, 4.19, 26.97], [4.04, 9.33, 26.67], [0.28, 4.81, 25.34], [1.95, 0.48, 26.03], [4.04, 7.2, 25.8], [2.0, 2.82, 25.24], [1.96, 8.26, 25.55]], "largest_force_eV_per_A": 0.064}, "run_times": ["structure search with the learned potential PET-MAD and D3 (122 atoms): 184 s on 16 vCPUs (AMD EPYC).", "r²SCAN+rVV10 potentials and edges of a bulk crystal in our DFT code, 2 runs (8 to 20 atoms): 4 to 8 s each on 16 vCPUs (AMD EPYC).", "HSE06 band edges of a bulk crystal in our DFT code (8 atoms): 4 s on 16 vCPUs (AMD EPYC).", "HSE06 band edges of a bulk crystal in our DFT code (20 atoms): 9 s on 60 vCPUs (AMD EPYC).", "r²SCAN+rVV10 relaxation of a slab in our DFT code, 7 runs (50 to 122 atoms): 49 to 832 s each on 16 vCPUs (AMD EPYC, Intel Xeon).", "r²SCAN+rVV10 single point of a slab in our DFT code, 7 runs (50 to 122 atoms): 35 to 219 s each on 16 vCPUs (Intel Xeon)."]}